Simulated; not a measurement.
{"material": "R-3 Pd₂₀Te₇(11-20) on C2/c Ta₂O₅(110)", "family": "metals on semiconductors and insulators", "design": {"substrate": "Ta2O5", "film": "Pd20Te7", "fit": 1}, "method": "One abrupt interface between two stoichiometric slabs in vacuum, at 0 K, with the film strained to the substrate. Indices are on the axes of each space group's standard setting. Each crystal was relaxed beforehand in r²SCAN+rVV10 in VASP. The learned potential PET-MAD ranked its faces and endings, and with D3 chose the arrangement, and but for magnetic metals and some other magnets set the film's thinning and inner displacements and each slab's far face, which DFT holds as they are. r²SCAN+rVV10 in our DFT code (PAW, 480 eV, dipole correction) relaxed up to 6 Å on each side of the interface, and the same atoms of each slab alone, for up to three pairs of endings. The values are those of the pair with the highest work of separation less the cost of its two cuts, which is the potential's less what the bare slabs gain in DFT. Band edges are those of the unstrained bulk crystals in HSE06, plus any spin–orbit shift from r²SCAN in VASP, lined up by the atoms' potentials in each slab's middle, and followed to the interface along any field there.", "check_against_measurements": {"summary": "The barriers were compared with published measurements on 249 pairs, whatever face was measured and with a pair's two barriers related by its measured gap, and were 0.45 eV off for electrons and 0.53 for holes (root mean square), with the largest misses on wide gaps. Their differences between two substrates under one metal beat predicting none, though for electrons only narrowly without the gaps of over 5 eV, but those between two metals on one substrate didn't: they were 0.44 eV off against 0.38, though 70% of those measured at 0.2 eV or more had the right sign. The works were compared with those of 62 pairs, mostly from liquid drops on ceramics or glass and then raised by 28% (the median by which the solid metals' calculated surface energies exceed their liquids' measured surface tensions), and were 0.76 J/m² too high on average, most of all on nitrides, SiC and diamond, and their differences were worse than predicting none (1.04 against 0.54 J/m²). The dipole is unchecked. Where two metals' barriers were calculated to differ by 0.65 eV or more, the measured difference was typically a third of that, so a ranking of metals is the calculation's, and may not hold in real contacts. The 25 electron barriers that were calculated at 0.6 eV or less, with 1.5 eV or more for holes, were 0.5 eV too low on average. About a fifth of the library was added after this comparison: most of its magnets, ordered alloys and semimetals, every crystal of over 24 atoms, and those with Pr, Nd or a noble gas. Eleven electron barriers with those metals, seven of them Cr's, were then 0.77 eV off, or 0.43 without Cr on BN, which was 2.2 eV too low. Three more were stopped unfinished.", "properties": {"electron barrier": {"bar": "missed, with an error in a change of substrate of 0.63 eV, against a bar of 0.40 and 1.31 for predicting no change", "least_change_taken_as_resolved": "0.65 eV"}, "hole barrier": {"bar": "missed, with an error in a change of substrate of 0.80 eV, against a bar of 0.40 and 1.71 for predicting no change", "least_change_taken_as_resolved": "0.8 eV"}}, "failed": {"a barrier's change between two metals on one substrate": "an error of 0.44 eV, against a bar of 0.40 and 0.38 for predicting no change", "work of separation": "an error in a change of 1.04 J/m², against a bar of 0.45 and 0.54 for predicting no change"}}, "known_limit": "Against measurements of liquid metals on crystals with a gap, this method's works of separation did worse than predicting no change. They are those of ideal, clean faces, and can be many times the measured ones, above all on diamond, SiC and nitrides. Our DFT code often warns that a k-mesh, which is shifted off Γ, lacks the crystal's symmetry. For 107 bulk crystals with that warning, the HSE06 gaps were within 0.1 eV of VASP's. Its effect on the slabs is untested.", "warnings": ["This is the B form of Ta₂O₅, which is made under pressure, and not the form of usual films.", "Only those faces of Pd₂₀Te₇ that have small cells were tried, so it may have one of lower energy.", "Nothing tests how far the two crystals would react in time, or whether this interface could be grown. Other faces, endings or oxygen contents can give very different values."], "caution": "Some of these results are doubtful; see the notes after them.", "substrate": {"formula": "Ta2O5", "space_group": "C2/c", "lattice_lengths_A": [12.798, 4.838, 5.511], "face": "(110)", "cells_in_the_ending": 1, "outer_planes_before_relaxing": "TaO₂, O₂ at 1.0 Å, TaO at 1.4 Å, TaO at 2.2 Å", "on_the_relaxed_bare_face": "each element's outermost atom lies at a depth of 0.0 Å for O and 0.6 Å for Ta", "hse06_gap_eV": 4.69, "r2scan_rvv10_gap_without_spin_orbit_coupling_eV": 3.68, "spin_orbit_coupling_included": true, "bare_ionisation_energy_eV": 7.62, "bare_electron_affinity_eV": 2.94}, "film": {"formula": "Pd20Te7", "space_group": "R-3", "lattice_lengths_A": [11.879, 11.879, 11.262], "face": "(11-20)", "cells_in_the_ending": 1, "outer_planes_before_relaxing": "Pd₂Te, Pd₃ at 0.6 Å, PdTe at 0.9 Å, Pd at 1.2 Å", "on_the_relaxed_bare_face": "each element's outermost atom lies at a depth of 0.0 Å for Te and 0.2 Å for Pd", "note": "The lattice lengths are the unstrained crystal's, and the bare levels the strained film's.", "bare_work_function_eV": 4.92}, "fit": "1 cell of Pd₂₀Te₇(11-20) on 2 of Ta₂O₅(110), with [1-10-1] along [1-12], in 73.3 Å² and 166 atoms; the film is strained by −0.7% and −4.4% in the plane and +4.1% along its normal", "values": {"electron_barrier_eV": 1.86, "hole_barrier_eV": 2.83, "work_of_separation_J_per_m2": 0.89, "shortest_distance_across_A": 2.18, "interface_dipole_eV": 0.13}, "standard_errors": {}, "definitions": {"electron_barrier_eV": "The substrate's conduction edge less the Fermi level.", "hole_barrier_eV": "The Fermi level less the substrate's valence edge.", "work_of_separation_J_per_m2": "The energy to part the interface into two relaxed slabs, with the film still strained.", "shortest_distance_across_A": "The shortest distance between an atom of the substrate and one of the film.", "interface_dipole_eV": "How far joining raises the film's levels against the substrate's, from where a common vacuum level puts them."}, "search": ["the learned potential PET-MAD, with D3's dispersion, relaxed 48 placings of 3 pairs of endings, and has a work of separation of 0.92 J/m² for this one", "Ta₂O₅ ends, before relaxing and in one cell of its face, in TaO₂, O₂ at 1.0 Å, TaO at 1.4 Å, TaO at 2.2 Å", "Pd₂₀Te₇ ends, before relaxing and in one cell of its face, in Pd₂Te, Pd₃ at 0.6 Å, PdTe at 0.9 Å, Pd at 1.2 Å"], "other_endings": ["in the same DFT with Pd₂₀Te₇ ending in Pd₂Te, Pd₂Te at 1.0 Å, Pd₃ at 1.4 Å, PdTe at 1.8 Å, which ranks 0.04 J/m² behind: electron barrier 2.20 eV, hole barrier 2.48 eV, dipole −0.35 eV and work of separation 0.84 J/m², with a bare work function of 4.79 eV for Pd₂₀Te₇ and Pd–O nearest across (its joined cell's furthest atom, of Pd, moved 0.77 Å; less sure, for a rearranged bare slab)", "in the same DFT with Pd₂₀Te₇ ending in Pd₂Te, Pd₂Te at 0.7 Å, Pd₂Te at 1.6 Å, Pd₃ at 2.1 Å, which ranks 0.13 J/m² behind: electron barrier 2.15 eV, hole barrier 2.53 eV, dipole −0.25 eV and work of separation 0.78 J/m², with a bare work function of 4.84 eV for Pd₂₀Te₇ and Pd–O nearest across (its joined cell's furthest atom, of Pd, moved 0.71 Å; less sure, for a rearranged bare slab)"], "bonding": "shortest distance across 2.18 Å (Pd–O, the film's atom first); contacts within 1.17 times their covalent radii and 0.7 Å of both atoms' shortest: Pd–O 5.5 per nm² at 2.18–2.36 Å, Pd–Ta 5.5 per nm² at 2.77–3.21 Å", "structure": {"cell_A": [[3.926, 6.655, 0.0], [-7.096, 6.655, 0.0], [0.0, 0.0, 44.8]], "symbols": "O Ta O O O Ta O O Ta O O O Ta O O Ta O O O Ta O O Ta O O O Ta O O Ta O O O Ta O O Ta O O O Ta O O Ta O O O Ta O O Ta O O O Ta O O Ta O O O Ta O O Ta O O O Ta O O Ta O O O Ta O O Ta O O O Ta O O Ta O O O Ta O O Ta O O O Ta O O Ta O O O Ta O O Ta O O O Ta O Te Pd Pd Pd Pd Te Pd Pd Te Pd Pd Pd Te Pd Pd Pd Pd Te Pd Pd Te Pd Pd Pd Te Pd Pd Te Pd Pd Pd Pd Te Pd Pd Te Pd Pd Pd Te Pd Pd Pd Pd Te Pd Pd Te Pd Pd Pd Te Pd Pd", "substrate_atoms": 112, "positions_from_the_learned_potential_A": [[1.06, 6.51, 7.2], [-4.95, 8.28, 7.85], [-5.01, 10.1, 7.33], [-0.37, 3.93, 8.25], [0.43, 1.41, 8.35], [1.29, 5.0, 8.44], [-3.76, 8.42, 9.21], [2.85, 5.63, 9.29], [-0.53, 2.69, 9.68], [0.14, 5.96, 9.77], [1.29, 3.52, 10.1], [-3.08, 10.51, 10.84], [-3.01, 12.66, 10.81], [-0.12, 1.19, 10.91], [-4.53, 8.22, 11.83], [-4.9, 10.09, 11.88], [2.3, 5.55, 11.93], [-0.46, 5.79, 12.61], [0.66, 3.41, 12.87], [-4.19, 6.85, 13.1], [-3.68, 10.27, 13.38], [-2.66, 7.56, 13.85], [-0.57, 4.32, 14.13], [-5.41, 7.76, 14.36], [1.22, 5.38, 14.62], [-3.12, 12.29, 15.27], [0.15, 1.09, 15.39], [-0.21, 2.97, 15.44], [-4.55, 9.96, 16.3], [2.19, 5.18, 16.35], [-3.22, 7.29, 16.47], [-5.98, 7.55, 17.12], [0.66, 5.17, 17.38], [-4.19, 8.61, 17.61], [-3.68, 12.02, 17.89], [-2.66, 9.32, 18.36], [-0.57, 6.08, 18.64], [1.68, 2.86, 18.87], [-4.29, 7.14, 19.13], [0.02, 0.73, 19.79], [0.15, 2.86, 19.87], [-0.22, 4.73, 19.94], [2.5, 5.05, 20.87], [-3.3, 6.88, 20.87], [-3.22, 9.08, 20.96], [1.07, 2.71, 21.62], [-4.89, 6.9, 21.87], [-4.18, 10.23, 22.15], [-2.13, 7.18, 22.41], [-2.68, 11.13, 22.94], [-6.03, 7.82, 23.13], [1.74, 4.77, 23.44], [-4.39, 8.92, 23.49], [0.17, 2.6, 24.23], [0.14, 4.56, 24.18], [-0.33, 6.48, 24.57], [-4.45, 6.51, 7.2], [0.56, 8.28, 7.85], [-3.42, 3.45, 7.33], [-1.96, 10.58, 8.25], [-1.15, 8.06, 8.35], [-4.22, 5.0, 8.44], [1.75, 8.42, 9.21], [-2.66, 5.63, 9.29], [-2.11, 9.35, 9.68], [-5.38, 5.96, 9.77], [-0.29, 10.18, 10.1], [-1.5, 3.86, 10.84], [-1.42, 6.01, 10.81], [-1.7, 7.84, 10.91], [0.98, 8.22, 11.83], [-3.31, 3.44, 11.88], [-3.21, 5.55, 11.93], [-5.98, 5.79, 12.61], [-0.93, 10.07, 12.87], [1.32, 6.85, 13.1], [-2.1, 3.61, 13.38], [2.85, 7.56, 13.85], [-2.15, 10.97, 14.13], [0.1, 7.76, 14.36], [-4.29, 5.38, 14.62], [-1.53, 5.64, 15.27], [-1.43, 7.75, 15.39], [-1.79, 9.63, 15.44], [-2.96, 3.3, 16.3], [-3.32, 5.18, 16.35], [2.29, 7.29, 16.47], [-0.46, 7.55, 17.12], [-4.85, 5.17, 17.38], [1.32, 8.61, 17.61], [-2.1, 5.37, 17.89], [-1.07, 2.66, 18.36], [-6.08, 6.08, 18.64], [0.1, 9.52, 18.87], [1.22, 7.14, 19.13], [-1.55, 7.39, 19.79], [-1.44, 9.51, 19.86], [-1.81, 11.38, 19.94], [-3.03, 5.04, 20.87], [2.2, 6.88, 20.88], [-1.65, 2.43, 20.98], [-0.52, 9.36, 21.63], [0.64, 6.94, 21.92], [-2.65, 3.57, 22.12], [-0.54, 0.53, 22.41], [-1.12, 4.51, 22.81], [-0.56, 7.84, 23.18], [-3.78, 4.78, 23.49], [1.08, 8.99, 23.59], [-1.46, 9.24, 24.27], [-1.42, 11.25, 24.32], [-5.79, 6.51, 24.57], [-5.05, 5.34, 37.6], [-3.18, 10.53, 36.68], [-2.36, 5.37, 36.96], [-4.14, 7.52, 36.54], [0.97, 7.41, 36.37], [-1.52, 7.88, 37.13], [0.14, 0.38, 36.51], [1.32, 2.94, 35.87], [-1.29, 2.96, 36.48], [-0.08, 9.99, 36.01], [-0.28, 5.16, 35.06], [-2.4, 8.8, 34.79], [2.35, 5.4, 35.26], [-5.52, 5.39, 34.81], [-2.82, 5.97, 34.41], [-1.2, 1.48, 34.32], [0.02, 7.99, 33.89], [-4.75, 8.01, 33.9], [0.55, 3.26, 33.19], [-3.75, 10.65, 33.1], [-0.99, 10.32, 32.98], [-6.69, 6.6, 32.64], [-2.3, 3.63, 32.75], [1.52, 5.96, 32.63], [-1.15, 6.09, 32.41], [-3.98, 6.04, 31.98], [-2.5, 8.43, 31.9], [-0.99, 1.68, 31.34], [0.33, 8.15, 31.1], [-5.23, 8.5, 31.18], [-0.36, 4.2, 30.63], [-2.08, 11.15, 30.65], [2.4, 4.37, 30.5], [-3.19, 4.17, 30.04], [-1.66, 6.55, 29.74], [-4.5, 6.54, 29.42], [0.0, 0.17, 29.42], [-3.21, 8.95, 29.2], [1.14, 6.25, 29.18], [-0.67, 8.91, 28.71], [-1.65, 2.31, 28.72], [1.17, 2.79, 28.68], [-4.44, 4.71, 27.5], [-3.32, 11.32, 27.7], [-1.62, 4.69, 27.46], [-2.92, 6.97, 27.14], [-0.1, 7.32, 26.73], [2.56, 6.9, 26.94], [-2.97, 3.26, 25.7], [-5.76, 7.01, 26.9], [-1.83, 9.36, 26.37], [-4.46, 9.28, 26.45], [-0.38, 2.54, 26.3], [0.99, 4.78, 26.8]], "relaxed_positions_A": [[1.06, 6.51, 7.2], [-4.95, 8.28, 7.85], [-5.01, 10.1, 7.33], [-0.37, 3.93, 8.25], [0.43, 1.41, 8.35], [1.29, 5.0, 8.44], [-3.76, 8.42, 9.21], [2.85, 5.63, 9.29], [-0.53, 2.69, 9.68], [0.14, 5.96, 9.77], [1.29, 3.52, 10.1], [-3.08, 10.51, 10.84], [-3.01, 12.66, 10.81], [-0.12, 1.19, 10.91], [-4.53, 8.22, 11.83], [-4.9, 10.09, 11.88], [2.3, 5.55, 11.93], [-0.46, 5.79, 12.61], [0.66, 3.41, 12.87], [-4.19, 6.85, 13.1], [-3.68, 10.27, 13.38], [-2.66, 7.56, 13.85], [-0.57, 4.32, 14.13], [-5.41, 7.76, 14.36], [1.22, 5.38, 14.62], [-3.12, 12.29, 15.27], [0.15, 1.09, 15.39], [-0.21, 2.97, 15.44], [-4.55, 9.96, 16.3], [2.19, 5.18, 16.35], [-3.22, 7.29, 16.47], [-5.98, 7.55, 17.12], [0.66, 5.17, 17.38], [-4.19, 8.61, 17.61], [-3.68, 12.02, 17.89], [-2.66, 9.32, 18.36], [-0.57, 6.08, 18.64], [1.68, 2.86, 18.87], [-4.29, 7.14, 19.13], [0.03, 0.74, 19.78], [0.15, 2.86, 19.88], [-0.22, 4.73, 19.94], [2.5, 5.04, 20.88], [-3.3, 6.89, 20.87], [-3.22, 9.09, 20.97], [1.08, 2.71, 21.62], [-4.88, 6.92, 21.86], [-4.17, 10.24, 22.17], [-2.11, 7.19, 22.4], [-2.68, 11.11, 22.99], [-6.03, 7.82, 23.14], [1.75, 4.76, 23.47], [-4.39, 8.92, 23.51], [0.18, 2.6, 24.23], [0.14, 4.55, 24.2], [-0.33, 6.48, 24.56], [-4.45, 6.51, 7.2], [0.56, 8.28, 7.85], [-3.42, 3.45, 7.33], [-1.96, 10.58, 8.25], [-1.15, 8.06, 8.35], [-4.22, 5.0, 8.44], [1.75, 8.42, 9.21], [-2.66, 5.63, 9.29], [-2.11, 9.35, 9.68], [-5.38, 5.96, 9.77], [-0.29, 10.18, 10.1], [-1.5, 3.86, 10.84], [-1.42, 6.01, 10.81], [-1.7, 7.84, 10.91], [0.98, 8.22, 11.83], [-3.31, 3.44, 11.88], [-3.21, 5.55, 11.93], [-5.98, 5.79, 12.61], [-0.93, 10.07, 12.87], [1.32, 6.85, 13.1], [-2.1, 3.61, 13.38], [2.85, 7.56, 13.85], [-2.15, 10.97, 14.13], [0.1, 7.76, 14.36], [-4.29, 5.38, 14.62], [-1.53, 5.64, 15.27], [-1.43, 7.75, 15.39], [-1.79, 9.63, 15.44], [-2.96, 3.3, 16.3], [-3.32, 5.18, 16.35], [2.29, 7.29, 16.47], [-0.46, 7.55, 17.12], [-4.85, 5.17, 17.38], [1.32, 8.61, 17.61], [-2.1, 5.37, 17.89], [-1.07, 2.66, 18.36], [-6.08, 6.08, 18.64], [0.1, 9.52, 18.87], [1.22, 7.14, 19.13], [-1.55, 7.39, 19.78], [-1.44, 9.52, 19.88], [-1.81, 11.39, 19.95], [-3.03, 5.04, 20.87], [2.2, 6.88, 20.88], [-1.65, 2.43, 20.98], [-0.52, 9.36, 21.63], [0.65, 6.95, 21.92], [-2.65, 3.57, 22.13], [-0.53, 0.53, 22.39], [-1.13, 4.51, 22.84], [-0.55, 7.83, 23.21], [-3.78, 4.77, 23.49], [1.1, 8.98, 23.59], [-1.43, 9.24, 24.28], [-1.4, 11.24, 24.36], [-5.8, 6.49, 24.54], [-5.0, 5.28, 37.6], [-3.13, 10.47, 36.68], [-2.31, 5.32, 36.97], [-4.09, 7.47, 36.55], [1.02, 7.35, 36.37], [-1.47, 7.82, 37.14], [0.19, 0.32, 36.52], [1.37, 2.88, 35.87], [-1.24, 2.9, 36.48], [-0.03, 9.94, 36.01], [-0.23, 5.11, 35.07], [-2.35, 8.74, 34.8], [2.4, 5.34, 35.26], [-5.47, 5.33, 34.82], [-2.77, 5.91, 34.42], [-1.15, 1.43, 34.33], [0.07, 7.94, 33.9], [-4.7, 7.95, 33.91], [0.59, 3.2, 33.19], [-3.7, 10.59, 33.11], [-0.94, 10.26, 32.99], [-6.64, 6.54, 32.65], [-2.25, 3.57, 32.75], [1.57, 5.91, 32.64], [-1.1, 6.03, 32.41], [-3.94, 5.98, 31.98], [-2.45, 8.37, 31.91], [-0.95, 1.62, 31.35], [0.38, 8.16, 31.12], [-5.21, 8.47, 31.17], [-0.28, 4.17, 30.68], [-1.97, 11.13, 30.62], [2.5, 4.32, 30.51], [-3.07, 4.21, 30.0], [-1.54, 6.56, 29.73], [-4.4, 6.52, 29.4], [0.12, 0.2, 29.4], [-3.16, 8.89, 29.2], [1.24, 6.22, 29.25], [-0.6, 8.92, 28.74], [-1.67, 2.23, 28.75], [1.17, 2.76, 28.69], [-4.53, 4.67, 27.47], [-3.39, 11.28, 27.85], [-1.67, 4.61, 27.46], [-2.9, 6.88, 27.12], [-0.09, 7.35, 26.79], [2.57, 6.84, 26.95], [-3.03, 3.2, 25.75], [-5.75, 6.97, 26.85], [-1.96, 9.31, 26.39], [-4.54, 9.29, 26.48], [-0.4, 2.49, 26.32], [0.92, 4.78, 26.84]], "largest_force_eV_per_A": 0.068}, "notes_on_the_results": {"warnings": ["In the joined cell, through much of the slab of Pd₂₀Te₇, some distances between neighbours have changed by about 0.5 Å beyond any strain, so it may no longer have the structure that is named."]}, "run_times": ["structure search with the learned potential PET-MAD and D3 (166 atoms): 697 s on 16 vCPUs (AMD EPYC).", "r²SCAN+rVV10 potentials and edges of a bulk crystal in our DFT code (14 atoms): 9 s on 16 vCPUs (Intel Xeon).", "HSE06 band edges of a bulk crystal in our DFT code (14 atoms): 10 s on 16 vCPUs (AMD EPYC).", "r²SCAN+rVV10 relaxation of a slab in our DFT code, 7 runs (54 to 166 atoms): 52 to 1,167 s each on 16 vCPUs (AMD EPYC, Intel Xeon).", "r²SCAN+rVV10 single point of a slab in our DFT code, 7 runs (54 to 166 atoms): 61 to 433 s each on 16 vCPUs (AMD EPYC)."]}